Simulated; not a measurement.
{"material": "I-42d ZnSnP₂(100) on I4mm BaSrTi₂O₆(110) [perovskite (100)]", "family": "junctions of semiconductors and insulators", "design": {"substrate": "BaSrTi2O6", "film": "ZnSnP2", "fit": 1}, "method": "One abrupt interface between two stoichiometric slabs in vacuum, at 0 K, with the film strained to the substrate. Indices are on the axes of each space group's standard setting. Each crystal was relaxed beforehand in r²SCAN+rVV10 in VASP. The learned potential PET-MAD ranked its faces and endings, and with D3 chose the arrangement, and but for magnetic metals and some other magnets set the film's thinning and inner displacements and each slab's far face, which DFT holds as they are. r²SCAN+rVV10 in our DFT code (PAW, 480 eV, dipole correction) relaxed up to 6 Å on each side of the interface, and the same atoms of each slab alone, for up to three pairs of endings. The values are those of the pair with the highest work of separation less the cost of its two cuts, which is the potential's less what the bare slabs gain in DFT. Band edges are those of the unstrained bulk crystals in HSE06, plus any spin–orbit shift from r²SCAN in VASP, lined up by the atoms' potentials in each slab's middle, and followed to the interface along any field there.", "check_against_measurements": {"summary": "The valence offsets were compared with published measurements on 103 pairs, whatever face was measured, and the conduction offsets on 40, many of them derived from measured gaps. They were 0.91 and 0.93 eV off (root mean square). Half of the valence offsets were within 0.38 eV, but 19 missed by over 1 eV, and the worst by 3.9 eV. Sorted afterwards, those with a face that is said to be made neutral by a partly filled plane, or with a warning of a field, did no better than predicting no change, and those with a gap of over 6 eV were about 1.2 eV off. The work and the dipole are unchecked. About a fifth of the library was added after this comparison: most of its magnets, ordered alloys and semimetals, every crystal of over 24 atoms, and those with Pr, Nd or a noble gas.", "properties": {"valence offset": {"bar": "missed, with a mean error in a change of 0.92 eV, against a bar of 0.35 and 1.76 for predicting no change", "least_change_taken_as_resolved": "0.95 eV"}, "conduction offset": {"bar": "missed, with a mean error in a change of 0.70 eV, against a bar of 0.35 and 1.42 for predicting no change", "least_change_taken_as_resolved": "0.95 eV"}}}, "warnings": ["BaSrTi₂O₆ is a small ordered cell, which stands for a crystal whose mixed atoms are usually disordered. Its gap and band edges may differ from a random one's by a few tenths of an eV.", "Nothing tests how far the two crystals would react in time, or whether this interface could be grown. Other faces, endings or oxygen contents can give very different values."], "caution": "Some of these results are doubtful; see the notes after them.", "substrate": {"formula": "BaSrTi2O6", "space_group": "I4mm", "lattice_lengths_A": [5.577, 5.577, 7.928], "face": "(110)", "cells_in_the_ending": 1, "outer_planes_before_relaxing": "Ti₂O₄, BaSrO₂ at 2.0 Å", "on_the_relaxed_bare_face": "each element's outermost atom lies at a depth of 0.0 Å for O, 0.1 Å for Ti, 1.8 Å for Sr and 1.9 Å for Ba", "hse06_gap_eV": 3.31, "r2scan_rvv10_gap_without_spin_orbit_coupling_eV": 2.23, "spin_orbit_coupling_included": true, "bare_ionisation_energy_eV": 7.31, "bare_electron_affinity_eV": 4.01}, "film": {"formula": "ZnSnP2", "space_group": "I-42d", "lattice_lengths_A": [5.631, 5.631, 11.285], "face": "(100)", "cells_in_the_ending": 1, "outer_planes_before_relaxing": "P₂, Zn₂Sn₂ at 1.5 Å, P₄ at 2.9 Å (the cut goes through a plane of P₄, and leaves it partly filled, with P₂)", "on_the_relaxed_bare_face": "each element's outermost atom lies at a depth of 0.0 Å for P, 1.4 Å for Sn and 1.7 Å for Zn", "note": "The lattice lengths are the unstrained crystal's, and the bare levels the strained film's.", "hse06_gap_eV": 1.72, "r2scan_rvv10_gap_without_spin_orbit_coupling_eV": 1.29, "spin_orbit_coupling_included": true, "bare_ionisation_energy_eV": 5.54, "bare_electron_affinity_eV": 3.83}, "fit": "1 cell of ZnSnP₂(100) on 2 of BaSrTi₂O₆(110), with [010] along [1-11], in 62.5 Å² and 164 atoms; the film is strained by −0.5% and −1.1% in the plane and +0.8% along its normal", "values": {"valence_offset_eV": 1.88, "conduction_offset_eV": 0.29, "work_of_separation_J_per_m2": 0.34, "shortest_distance_across_A": 1.66, "interface_dipole_eV": 0.11, "alignment": "staggered (type II), with the lower conduction edge in BaSrTi₂O₆ and the higher valence edge in ZnSnP₂"}, "standard_errors": {"work_of_separation_J_per_m2": 0.04, "valence_offset_eV": 0.01, "conduction_offset_eV": 0.01, "interface_dipole_eV": 1.58}, "definitions": {"valence_offset_eV": "The film's valence edge less the substrate's.", "conduction_offset_eV": "The film's conduction edge less the substrate's.", "work_of_separation_J_per_m2": "The energy to part the interface into two relaxed slabs, with the film still strained.", "shortest_distance_across_A": "The shortest distance between an atom of the substrate and one of the film.", "interface_dipole_eV": "How far joining raises the film's levels against the substrate's, from where a common vacuum level puts them.", "standard_errors": "Rough allowances for tied endings, a field in a slab, charge in r²SCAN's bands or a semimetal's gap on the k-mesh. They aren't statistical, and leave out the method's own error."}, "search": ["the learned potential PET-MAD, with D3's dispersion, relaxed 32 placings of 2 pairs of endings, and has a work of separation of 0.56 J/m² for this one", "BaSrTi₂O₆ ends, before relaxing and in one cell of its face, in Ti₂O₄, BaSrO₂ at 2.0 Å", "ZnSnP₂ ends, before relaxing and in one cell of its face, in P₂, Zn₂Sn₂ at 1.5 Å, P₄ at 2.9 Å (the cut goes through a plane of P₄, and leaves it partly filled, with P₂)", "BaSrTi₂O₆'s indices are on its ordered cell's axes, and its (110) is the (100) face of its parent perovskite"], "other_endings": ["in the same DFT with BaSrTi₂O₆ ending in BaSrO₂, Ti₂O₄ at 2.0 Å, which ranks 0.08 J/m² behind: valence offset +1.91 eV, conduction offset +0.32 eV, dipole +3.28 eV and work of separation 0.27 J/m², with a bare ionisation energy of 4.17 eV for BaSrTi₂O₆ and P–O nearest across (its joined cell's furthest atom, of Zn, moved 0.96 Å; less sure, for a field in a slab and next to no gap in the joined cell)", "another pair of endings ties with the first, in this ranking or in the potential's alone, so its values could have come first"], "bonding": "shortest distance across 1.66 Å (P–O, the film's atom first); contacts within 1.17 times their covalent radii and 0.7 Å of both atoms' shortest: P–O 3.2 per nm² at 1.66–1.67 Å", "structure": {"cell_A": [[5.592, 0.0, 0.0], [-0.058, 11.183, 0.0], [0.0, 0.0, 56.0]], "symbols": "Ba Sr O O O Ti Ti O O O Ba Sr O O O Ti Ti O O O Ba Sr O O O Ti Ti O O O Ba Sr O O O Ti Ti O O O Ba Sr O O O Ti Ti O O O Ba Sr O O O Ti Ti O O O Ba Sr O O O Ti Ti O O O Ba Sr O O O Ti Ti O O O Ba Sr O O O Ti Ti O O O Ba Sr O O O Ti Ti O O O P P Zn Zn Sn Sn P P P P Zn Zn Sn Sn P P P P Zn Zn Sn Sn P P P P Zn Zn Sn Sn P P P P Zn Zn Sn Sn P P P P Zn Zn Sn Sn P P P P Zn Zn Sn Sn P P P P Zn Zn Sn Sn P P", "substrate_atoms": 100, "positions_from_the_learned_potential_A": [[2.77, 2.82, 6.94], [0.0, 0.01, 7.22], [2.72, 0.03, 6.95], [5.54, 2.87, 6.95], [1.34, 4.23, 8.89], [2.76, 5.6, 8.85], [-0.01, 2.8, 8.85], [4.12, 4.24, 8.87], [1.35, 1.45, 8.87], [4.15, 1.43, 8.86], [5.57, 0.02, 10.9], [2.78, 2.81, 10.9], [5.51, 2.84, 10.88], [2.75, 0.06, 10.88], [4.13, 1.45, 12.83], [-0.01, 2.79, 12.83], [2.77, 5.59, 12.83], [1.33, 1.46, 12.83], [4.11, 4.25, 12.83], [1.32, 4.25, 12.84], [2.76, 2.82, 14.8], [5.58, 0.01, 14.8], [2.74, 0.05, 14.8], [5.53, 2.85, 14.8], [1.32, 4.25, 16.77], [2.77, 5.59, 16.78], [-0.01, 2.79, 16.78], [4.11, 4.25, 16.78], [1.33, 1.46, 16.78], [4.13, 1.45, 16.78], [5.57, 0.02, 18.75], [2.77, 2.8, 18.75], [5.52, 2.84, 18.75], [2.75, 0.06, 18.75], [4.14, 1.44, 20.75], [5.55, 2.81, 20.68], [2.75, 5.59, 20.63], [1.33, 1.46, 20.74], [4.09, 4.24, 20.72], [1.32, 4.26, 20.75], [2.71, 2.81, 22.69], [-0.05, 11.17, 22.61], [2.71, 0.02, 22.7], [5.5, 2.92, 22.73], [1.29, 4.28, 24.85], [2.76, 5.59, 24.55], [5.46, 2.58, 24.6], [4.06, 4.38, 24.7], [1.19, 1.37, 24.59], [4.0, 1.49, 24.71], [2.74, 8.41, 6.94], [-0.03, 5.6, 7.22], [2.69, 5.63, 6.95], [5.51, 8.46, 6.95], [1.31, 9.82, 8.89], [2.79, 0.01, 8.85], [-0.04, 8.4, 8.85], [4.09, 9.83, 8.87], [1.32, 7.04, 8.87], [4.12, 7.03, 8.86], [5.54, 5.61, 10.9], [2.75, 8.4, 10.9], [5.48, 8.43, 10.88], [2.72, 5.65, 10.88], [4.1, 7.04, 12.83], [-0.04, 8.39, 12.83], [2.74, 11.18, 12.83], [1.3, 7.05, 12.83], [4.08, 9.84, 12.83], [1.29, 9.84, 12.84], [2.73, 8.41, 14.8], [5.56, 5.6, 14.8], [2.71, 5.64, 14.8], [5.5, 8.44, 14.8], [1.29, 9.84, 16.77], [2.74, 11.18, 16.78], [-0.04, 8.39, 16.78], [4.08, 9.84, 16.78], [1.3, 7.05, 16.78], [4.1, 7.04, 16.78], [5.54, 5.62, 18.75], [2.75, 8.39, 18.75], [5.49, 8.44, 18.75], [2.72, 5.65, 18.75], [4.13, 7.02, 20.75], [-0.04, 8.38, 20.68], [2.79, 0.0, 20.64], [1.33, 7.05, 20.72], [4.08, 9.84, 20.72], [1.31, 9.83, 20.72], [2.78, 8.42, 22.66], [5.54, 5.6, 22.71], [2.69, 5.64, 22.75], [5.53, 8.45, 22.72], [1.41, 9.81, 24.82], [2.81, 11.13, 24.51], [0.17, 8.51, 24.62], [4.18, 9.97, 24.56], [1.2, 7.0, 24.67], [3.93, 7.16, 24.82], [0.19, 10.52, 49.06], [4.33, 0.96, 49.03], [4.92, 2.54, 47.42], [2.93, 6.48, 47.16], [4.74, 8.51, 47.63], [2.34, 0.1, 47.6], [3.87, 4.45, 46.39], [1.04, 7.42, 46.21], [1.02, 1.68, 46.12], [3.71, 10.04, 45.92], [2.36, 8.67, 44.68], [5.24, 0.27, 44.75], [2.46, 3.11, 44.73], [5.27, 5.88, 44.77], [0.99, 10.06, 43.44], [3.96, 1.68, 43.31], [3.68, 7.26, 43.32], [1.03, 4.47, 43.19], [5.23, 3.08, 41.89], [2.42, 5.87, 41.89], [5.2, 8.66, 41.89], [2.45, 0.28, 41.89], [3.82, 4.47, 40.6], [1.14, 7.27, 40.47], [0.91, 1.67, 40.48], [3.79, 10.06, 40.35], [2.4, 8.67, 39.05], [5.24, 0.28, 39.05], [2.43, 3.07, 39.05], [5.21, 5.87, 39.06], [0.99, 10.06, 37.76], [3.96, 1.68, 37.64], [3.68, 7.26, 37.64], [1.03, 4.47, 37.51], [5.23, 3.08, 36.21], [2.42, 5.87, 36.21], [5.2, 8.66, 36.22], [2.45, 0.28, 36.22], [3.82, 4.47, 34.92], [1.14, 7.27, 34.8], [0.91, 1.67, 34.8], [3.79, 10.06, 34.68], [2.4, 8.67, 33.38], [5.24, 0.28, 33.37], [2.43, 3.07, 33.38], [5.21, 5.87, 33.38], [0.99, 10.06, 32.08], [3.98, 1.69, 31.94], [3.7, 7.29, 31.94], [1.05, 4.5, 31.85], [5.24, 3.16, 30.55], [2.45, 5.88, 30.55], [5.21, 8.69, 30.51], [2.41, 0.3, 30.58], [3.82, 4.49, 29.22], [1.14, 7.23, 29.1], [1.03, 1.8, 29.14], [3.75, 10.12, 28.95], [2.6, 8.43, 27.84], [4.84, 0.82, 28.09], [2.94, 2.69, 27.67], [5.31, 5.73, 27.66], [4.23, 7.63, 26.4], [0.99, 3.84, 26.44]], "relaxed_positions_A": [[2.77, 2.82, 6.94], [0.0, 0.01, 7.22], [2.72, 0.03, 6.95], [5.54, 2.87, 6.95], [1.34, 4.23, 8.89], [2.76, 5.6, 8.85], [-0.01, 2.8, 8.85], [4.12, 4.24, 8.87], [1.35, 1.45, 8.87], [4.15, 1.43, 8.86], [5.57, 0.02, 10.9], [2.78, 2.81, 10.9], [5.51, 2.84, 10.88], [2.75, 0.06, 10.88], [4.13, 1.45, 12.83], [-0.01, 2.79, 12.83], [2.77, 5.59, 12.83], [1.33, 1.46, 12.83], [4.11, 4.25, 12.83], [1.32, 4.25, 12.84], [2.76, 2.82, 14.8], [5.58, 0.01, 14.8], [2.74, 0.05, 14.8], [5.53, 2.85, 14.8], [1.32, 4.25, 16.77], [2.77, 5.59, 16.78], [-0.01, 2.79, 16.78], [4.11, 4.25, 16.78], [1.33, 1.46, 16.78], [4.13, 1.45, 16.78], [5.57, 0.02, 18.75], [2.77, 2.8, 18.75], [5.52, 2.84, 18.75], [2.75, 0.06, 18.75], [4.14, 1.44, 20.76], [5.55, 2.82, 20.69], [2.74, 5.6, 20.64], [1.33, 1.46, 20.74], [4.1, 4.24, 20.73], [1.32, 4.27, 20.75], [2.71, 2.82, 22.69], [-0.07, 11.18, 22.62], [2.71, 0.03, 22.71], [5.51, 2.93, 22.75], [1.3, 4.27, 24.93], [2.74, 5.6, 24.57], [5.46, 2.59, 24.6], [4.06, 4.39, 24.72], [1.21, 1.38, 24.61], [4.01, 1.49, 24.68], [2.74, 8.41, 6.94], [-0.03, 5.6, 7.22], [2.69, 5.63, 6.95], [5.51, 8.46, 6.95], [1.31, 9.82, 8.89], [2.79, 0.01, 8.85], [-0.04, 8.4, 8.85], [4.09, 9.83, 8.87], [1.32, 7.04, 8.87], [4.12, 7.03, 8.86], [5.54, 5.61, 10.9], [2.75, 8.4, 10.9], [5.48, 8.43, 10.88], [2.72, 5.65, 10.88], [4.1, 7.04, 12.83], [-0.04, 8.39, 12.83], [2.74, 11.18, 12.83], [1.3, 7.05, 12.83], [4.08, 9.84, 12.83], [1.29, 9.84, 12.84], [2.73, 8.41, 14.8], [5.56, 5.6, 14.8], [2.71, 5.64, 14.8], [5.5, 8.44, 14.8], [1.29, 9.84, 16.77], [2.74, 11.18, 16.78], [-0.04, 8.39, 16.78], [4.08, 9.84, 16.78], [1.3, 7.05, 16.78], [4.1, 7.04, 16.78], [5.54, 5.62, 18.75], [2.75, 8.39, 18.75], [5.49, 8.44, 18.75], [2.72, 5.65, 18.75], [4.13, 7.01, 20.77], [-0.05, 8.4, 20.68], [2.78, 0.01, 20.65], [1.33, 7.05, 20.73], [4.09, 9.83, 20.73], [1.3, 9.83, 20.74], [2.76, 8.42, 22.67], [5.53, 5.62, 22.67], [2.67, 5.64, 22.78], [5.52, 8.44, 22.74], [1.39, 9.82, 24.78], [2.79, 11.15, 24.52], [0.14, 8.52, 24.62], [4.16, 9.96, 24.58], [1.19, 7.0, 24.69], [3.91, 7.15, 24.88], [0.24, 10.52, 49.09], [4.38, 0.95, 49.05], [4.97, 2.54, 47.44], [2.98, 6.48, 47.19], [4.79, 8.51, 47.66], [2.39, 0.1, 47.62], [3.92, 4.45, 46.41], [1.09, 7.41, 46.23], [1.07, 1.67, 46.14], [3.76, 10.04, 45.95], [2.41, 8.66, 44.71], [5.29, 0.27, 44.77], [2.51, 3.11, 44.75], [5.32, 5.87, 44.79], [1.04, 10.06, 43.46], [4.01, 1.68, 43.34], [3.73, 7.26, 43.34], [1.08, 4.47, 43.22], [5.28, 3.07, 41.92], [2.46, 5.87, 41.92], [5.25, 8.66, 41.92], [2.49, 0.27, 41.92], [3.87, 4.47, 40.62], [1.19, 7.27, 40.5], [0.96, 1.67, 40.5], [3.84, 10.06, 40.38], [2.45, 8.66, 39.08], [5.29, 0.27, 39.08], [2.48, 3.07, 39.08], [5.26, 5.87, 39.08], [1.04, 10.06, 37.78], [4.01, 1.68, 37.66], [3.73, 7.26, 37.66], [1.08, 4.47, 37.54], [5.28, 3.07, 36.24], [2.46, 5.87, 36.24], [5.25, 8.66, 36.24], [2.49, 0.27, 36.24], [3.87, 4.47, 34.94], [1.19, 7.27, 34.82], [0.96, 1.67, 34.82], [3.84, 10.06, 34.7], [2.45, 8.66, 33.4], [5.29, 0.27, 33.4], [2.48, 3.07, 33.4], [5.26, 5.87, 33.4], [1.04, 10.06, 32.1], [4.03, 1.68, 31.98], [3.73, 7.27, 31.97], [1.09, 4.49, 31.88], [5.28, 3.14, 30.57], [2.49, 5.85, 30.54], [5.25, 8.67, 30.54], [2.45, 0.31, 30.58], [3.85, 4.45, 29.25], [1.14, 7.2, 29.13], [1.07, 1.81, 29.14], [3.79, 10.07, 28.99], [2.6, 8.4, 27.87], [4.88, 0.78, 28.17], [3.01, 2.65, 27.63], [5.29, 5.73, 27.66], [4.23, 7.67, 26.42], [0.98, 3.81, 26.49]], "largest_force_eV_per_A": 0.07}, "notes_on_the_results": {"known_limit": "Our DFT code often warns that a k-mesh, which is shifted off Γ, lacks the crystal's symmetry. For 107 bulk crystals with that warning, the HSE06 gaps were within 0.1 eV of VASP's. Its effect on the slabs is untested. ", "warnings": ["The slab of BaSrTi₂O₆ carries a field, by which its levels are put 0.24 eV lower at the interface than in its middle. The values are less sure for that.", "ZnSnP₂'s bare levels, and so the dipole, are those of its partly filled plane, and may be far from a real surface's. So may the line-up, where the crystals hardly bond.", "The joined cell has next to no gap in r²SCAN, so the offsets depend on how the states there are filled."]}, "run_times": ["structure search with the learned potential PET-MAD and D3 (164 atoms): 530 s on 16 vCPUs (AMD EPYC).", "r²SCAN+rVV10 potentials and edges of a bulk crystal in our DFT code, 2 runs (8 to 10 atoms): 7 to 10 s each on 16 vCPUs (AMD EPYC).", "HSE06 band edges of a bulk crystal in our DFT code, 2 runs (8 to 10 atoms): 9 to 11 s each on 16 vCPUs (AMD EPYC).", "r²SCAN+rVV10 relaxation of a slab in our DFT code, 5 runs (64 to 164 atoms): 88 to 1,200 s each on 16 vCPUs (AMD EPYC, Intel Xeon).", "r²SCAN+rVV10 single point of a slab in our DFT code, 5 runs (64 to 164 atoms): 25 to 268 s each on 16 vCPUs (AMD EPYC, Intel Xeon)."]}